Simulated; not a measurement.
{"series": "Pairs of N on a site of O with a defect on a site of Zr in monoclinic ZrO2, at the charge 0", "what_changes": "the partner", "about": "These values are gathered from the members' own records, and the series may have further members that aren't given here. A pair of members is compared in the methods that have both. The methods disagree on it if two put it in opposite orders, each by more than any stated margin, and it's otherwise too close to tell if one is within that margin. Signs are counted likewise. A percentage is null where the mean size is within the margin. Agreement between methods doesn't show that they're right.", "quantities": [{"quantity": "the relaxation volume, in Å³", "methods_and_checks": ["Plane-wave PAW DFT, from supercells' stresses, with each method on its own lattice. Against measurements, and as a share of their mean size, HSE06 missed the volumes of 12 dopants in Si, Ge, GaAs and diamond by 20% on average, the pressure shifts of 16 levels in Si, Ge, GaAs and InP by 19%, and the traceless dipoles of 6 defects in Si and diamond by 26%, with every clear sign right. Most of those levels' shifts are largely the band's own. No other host was checked, and so no oxide or nitride."], "members": [{"member": "La on a site of Zr", "HSE06": 14.9, "DD-r²SCAN": 13.4, "r²SCAN": 13.5}, {"member": "Mg on a site of Zr", "HSE06": 0.1, "DD-r²SCAN": 1.8, "r²SCAN": 1.7}, {"member": "Nb on a site of Zr", "HSE06": -2.9, "DD-r²SCAN": -2.5, "r²SCAN": -2.4}, {"member": "Ta on a site of Zr", "HSE06": -2.9, "DD-r²SCAN": -2.6, "r²SCAN": -2.5}], "agreement": {"margin": 0.7, "all methods": {"on_each_member's_sign": {"agree": 3, "disagree": 0, "too_close_to_tell": 1}, "on_each_pair's_order": {"agree": 5, "disagree": 0, "too_close_to_tell": 1}}, "DD-r²SCAN against HSE06": {"on_each_member's_sign": {"agree": 3, "disagree": 0, "too_close_to_tell": 1}, "on_each_pair's_order": {"agree": 5, "disagree": 0, "too_close_to_tell": 1}, "mean_difference": 0.225, "mean_absolute_difference_as_percent_of_the_mean_size": 18.7, "mean_absolute_difference_in_changes_between_members_as_percent_of_their_mean_size": 17.2}, "r²SCAN against HSE06": {"on_each_member's_sign": {"agree": 3, "disagree": 0, "too_close_to_tell": 1}, "on_each_pair's_order": {"agree": 5, "disagree": 0, "too_close_to_tell": 1}, "mean_difference": 0.275, "mean_absolute_difference_as_percent_of_the_mean_size": 18.8, "mean_absolute_difference_in_changes_between_members_as_percent_of_their_mean_size": 16.1}}}]}